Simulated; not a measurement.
{"material": "Fm-3m RbH(100) on Fm-3m K₂Te(111)", "family": "junctions of semiconductors and insulators", "design": {"substrate": "K2Te", "film": "RbH", "fit": 1}, "method": "One abrupt interface between two stoichiometric slabs in vacuum, at 0 K, with the film strained to the substrate. Indices are on the axes of each space group's standard setting. Each crystal was relaxed beforehand in r²SCAN+rVV10 in VASP. The learned potential PET-MAD ranked its faces and endings, and with D3 chose the arrangement, and but for magnetic metals and some other magnets set the film's thinning and inner displacements and each slab's far face, which DFT holds as they are. r²SCAN+rVV10 in our DFT code (PAW, 480 eV, dipole correction) relaxed up to 6 Å on each side of the interface, and the same atoms of each slab alone, for up to three pairs of endings. The values are those of the pair with the highest work of separation less the cost of its two cuts, which is the potential's less what the bare slabs gain in DFT. Band edges are those of the unstrained bulk crystals in HSE06, plus any spin–orbit shift from r²SCAN in VASP, lined up by the atoms' potentials in each slab's middle, and followed to the interface along any field there.", "check_against_measurements": {"summary": "The valence offsets were compared with published measurements on 103 pairs, whatever face was measured, and the conduction offsets on 40, many of them derived from measured gaps. They were 0.91 and 0.93 eV off (root mean square). Half of the valence offsets were within 0.38 eV, but 19 missed by over 1 eV, and the worst by 3.9 eV. Sorted afterwards, those with a face that is said to be made neutral by a partly filled plane, or with a warning of a field, did no better than predicting no change, and those with a gap of over 6 eV were about 1.2 eV off. The work and the dipole are unchecked. About a fifth of the library was added after this comparison: most of its magnets, ordered alloys and semimetals, every crystal of over 24 atoms, and those with Pr, Nd or a noble gas.", "properties": {"valence offset": {"bar": "missed, with a mean error in a change of 0.92 eV, against a bar of 0.35 and 1.76 for predicting no change", "least_change_taken_as_resolved": "0.95 eV"}, "conduction offset": {"bar": "missed, with a mean error in a change of 0.70 eV, against a bar of 0.35 and 1.42 for predicting no change", "least_change_taken_as_resolved": "0.95 eV"}}}, "known_limit": "Our DFT code often warns that a k-mesh, which is shifted off Γ, lacks the crystal's symmetry. For 107 bulk crystals with that warning, the HSE06 gaps were within 0.1 eV of VASP's. Its effect on the slabs is untested.", "warnings": ["Nothing tests how far the two crystals would react in time, or whether this interface could be grown. Other faces, endings or oxygen contents can give very different values."], "substrate": {"formula": "K2Te", "space_group": "Fm-3m", "lattice_lengths_A": [8.131, 8.131, 8.131], "face": "(111)", "cells_in_the_ending": 1, "outer_planes_before_relaxing": "K, Te at 1.2 Å, K at 2.3 Å", "on_the_relaxed_bare_face": "each element's outermost atom lies at a depth of 0.0 Å for K and 1.1 Å for Te", "hse06_gap_eV": 2.78, "r2scan_rvv10_gap_without_spin_orbit_coupling_eV": 2.53, "spin_orbit_coupling_included": true, "bare_ionisation_energy_eV": 3.88, "bare_electron_affinity_eV": 1.09}, "film": {"formula": "RbH", "space_group": "Fm-3m", "lattice_lengths_A": [5.961, 5.961, 5.961], "face": "(100)", "cells_in_the_ending": 1, "outer_planes_before_relaxing": "RbH, RbH at 3.0 Å", "on_the_relaxed_bare_face": "each element's outermost atom lies at a depth of 0.0 Å for Rb and 0.1 Å for H", "note": "The lattice lengths are the unstrained crystal's, and the bare levels the strained film's.", "hse06_gap_eV": 3.9, "r2scan_rvv10_gap_without_spin_orbit_coupling_eV": 3.24, "spin_orbit_coupling_included": true, "bare_ionisation_energy_eV": 3.89, "bare_electron_affinity_eV": -0.01}, "fit": "5 cells of RbH(100) on 3 of K₂Te(111), with [001] along [10-1], in 85.9 Å² and 106 atoms; the film is strained by +0.2% and −3.5% in the plane and +0.5% along its normal", "values": {"valence_offset_eV": -0.38, "conduction_offset_eV": 0.74, "work_of_separation_J_per_m2": 0.21, "shortest_distance_across_A": 2.81, "interface_dipole_eV": -0.37, "alignment": "straddling (type I), with the lower conduction edge in K₂Te and the higher valence edge in K₂Te"}, "standard_errors": {}, "definitions": {"valence_offset_eV": "The film's valence edge less the substrate's.", "conduction_offset_eV": "The film's conduction edge less the substrate's.", "work_of_separation_J_per_m2": "The energy to part the interface into two relaxed slabs, with the film still strained.", "shortest_distance_across_A": "The shortest distance between an atom of the substrate and one of the film.", "interface_dipole_eV": "How far joining raises the film's levels against the substrate's, from where a common vacuum level puts them."}, "search": ["the learned potential PET-MAD, with D3's dispersion, relaxed 32 placings, and has a work of separation of 0.23 J/m² for this one", "K₂Te ends, before relaxing and in one cell of its face, in K, Te at 1.2 Å, K at 2.3 Å", "RbH ends, before relaxing and in one cell of its face, in RbH, RbH at 3.0 Å"], "other_endings": [], "bonding": "shortest distance across 2.81 Å (H–K, the film's atom first); contacts within 1.17 times their covalent radii and 0.7 Å of both atoms' shortest: Rb–K 4.7 per nm² at 3.41–3.48 Å, Rb–Te 3.5 per nm² at 3.87–4.00 Å", "structure": {"cell_A": [[5.75, 0.0, 0.0], [-2.875, 14.938, 0.0], [0.0, 0.0, 50.4]], "symbols": "K Te K K Te K K Te K K Te K K Te K K Te K K Te K K Te K K Te K K Te K K Te K K Te K Rb H Rb H Rb H Rb H Rb H Rb H Rb H Rb H Rb H Rb H Rb H Rb H Rb H Rb H Rb H Rb H Rb H Rb H Rb H Rb H Rb H Rb H Rb H Rb H Rb H Rb H Rb H Rb H Rb H Rb H Rb H Rb H Rb H Rb H Rb H", "substrate_atoms": 36, "positions_from_the_learned_potential_A": [[-0.0, 3.32, 6.8], [0.0, 0.0, 7.9], [2.88, 1.67, 9.11], [0.0, 0.0, 11.45], [2.87, 1.66, 12.62], [0.0, 3.32, 13.79], [2.87, 1.66, 16.14], [0.0, 3.32, 17.32], [0.0, 0.0, 18.49], [0.03, 3.35, 20.79], [0.07, 0.03, 21.99], [3.06, 1.67, 22.97], [2.87, 8.3, 6.8], [2.87, 4.98, 7.9], [0.01, 6.65, 9.11], [2.87, 4.98, 11.45], [0.0, 6.64, 12.62], [2.87, 8.3, 13.79], [0.0, 6.64, 16.14], [2.87, 8.3, 17.32], [2.87, 4.98, 18.49], [2.85, 8.26, 20.79], [2.87, 4.98, 22.03], [-0.04, 6.59, 23.16], [-0.0, 13.28, 6.8], [0.0, 9.96, 7.9], [2.88, 11.63, 9.11], [-0.0, 9.96, 11.45], [2.87, 11.62, 12.62], [0.0, 13.28, 13.79], [2.87, 11.62, 16.14], [0.0, 13.28, 17.32], [-0.0, 9.96, 18.49], [0.02, 13.27, 20.81], [-0.04, 9.93, 22.05], [2.76, 11.61, 22.94], [1.49, 2.27, 43.6], [4.36, 2.26, 43.52], [4.38, 2.28, 40.61], [1.5, 2.27, 40.63], [1.5, 2.27, 37.62], [4.37, 2.27, 37.62], [4.37, 2.27, 34.63], [1.5, 2.27, 34.63], [1.5, 2.27, 31.63], [4.37, 2.27, 31.63], [4.21, 2.25, 28.65], [1.33, 2.32, 28.6], [1.08, 2.32, 25.69], [3.95, 2.21, 25.65], [1.49, 8.24, 43.6], [-1.38, 8.24, 43.52], [-1.37, 8.25, 40.61], [1.5, 8.25, 40.63], [1.5, 8.25, 37.62], [-1.38, 8.25, 37.62], [-1.38, 8.25, 34.63], [1.5, 8.25, 34.63], [1.5, 8.25, 31.63], [-1.38, 8.25, 31.63], [-1.34, 8.22, 28.63], [1.53, 8.31, 28.61], [1.64, 8.35, 25.65], [-1.27, 8.07, 25.76], [4.37, 5.26, 43.6], [1.49, 5.25, 43.52], [1.51, 5.27, 40.61], [4.37, 5.26, 40.63], [4.37, 5.26, 37.62], [1.5, 5.26, 37.62], [1.5, 5.26, 34.63], [4.37, 5.26, 34.63], [4.37, 5.26, 31.63], [1.5, 5.26, 31.63], [1.3, 5.32, 28.69], [4.15, 5.2, 28.7], [3.86, 5.13, 25.74], [0.98, 5.34, 25.8], [1.49, 14.22, 43.6], [-1.38, 14.21, 43.52], [-1.37, 14.23, 40.61], [1.5, 14.22, 40.63], [1.5, 14.22, 37.62], [-1.38, 14.22, 37.62], [-1.38, 14.22, 34.63], [1.5, 14.22, 34.63], [1.5, 14.22, 31.63], [-1.38, 14.22, 31.63], [-1.31, 14.22, 28.69], [1.57, 14.24, 28.67], [1.71, 14.22, 25.64], [-1.16, 14.17, 25.88], [-1.38, 11.23, 43.6], [1.49, 11.22, 43.52], [1.51, 11.24, 40.61], [-1.38, 11.23, 40.63], [-1.38, 11.23, 37.62], [1.5, 11.23, 37.62], [1.5, 11.23, 34.63], [-1.38, 11.23, 34.63], [-1.38, 11.23, 31.63], [1.5, 11.23, 31.63], [1.66, 11.28, 28.67], [-1.22, 11.2, 28.65], [-0.9, 11.15, 25.69], [1.98, 11.28, 25.7]], "relaxed_positions_A": [[-0.0, 3.32, 6.8], [0.0, 0.0, 7.9], [2.88, 1.67, 9.11], [0.0, 0.0, 11.45], [2.87, 1.66, 12.62], [0.0, 3.32, 13.79], [2.87, 1.66, 16.14], [0.0, 3.32, 17.32], [0.0, 0.0, 18.49], [0.04, 3.35, 20.81], [0.06, 0.01, 21.98], [3.05, 1.65, 23.02], [2.87, 8.3, 6.8], [2.87, 4.98, 7.9], [0.01, 6.65, 9.11], [2.87, 4.98, 11.45], [0.0, 6.64, 12.62], [2.87, 8.3, 13.79], [0.0, 6.64, 16.14], [2.87, 8.3, 17.32], [2.87, 4.98, 18.49], [2.85, 8.26, 20.82], [2.9, 4.98, 22.01], [-0.02, 6.61, 23.22], [-0.0, 13.28, 6.8], [0.0, 9.96, 7.9], [2.88, 11.63, 9.11], [0.0, 9.96, 11.45], [2.87, 11.62, 12.62], [0.0, 13.28, 13.79], [2.87, 11.62, 16.14], [0.0, 13.28, 17.32], [0.0, 9.96, 18.49], [0.0, 13.27, 20.81], [-0.05, 9.94, 22.0], [2.74, 11.61, 22.99], [1.48, 2.27, 43.63], [4.35, 2.26, 43.55], [4.37, 2.28, 40.63], [1.48, 2.27, 40.65], [1.48, 2.27, 37.64], [4.36, 2.27, 37.64], [4.36, 2.27, 34.65], [1.48, 2.27, 34.65], [1.48, 2.27, 31.65], [4.36, 2.27, 31.65], [4.2, 2.25, 28.68], [1.33, 2.32, 28.61], [1.07, 2.32, 25.72], [3.96, 2.21, 25.63], [1.48, 8.24, 43.63], [-1.4, 8.24, 43.55], [-1.38, 8.25, 40.63], [1.48, 8.24, 40.65], [1.48, 8.24, 37.64], [-1.39, 8.24, 37.64], [-1.39, 8.24, 34.65], [1.48, 8.24, 34.65], [1.48, 8.24, 31.65], [-1.39, 8.24, 31.65], [-1.35, 8.2, 28.66], [1.53, 8.31, 28.61], [1.65, 8.37, 25.67], [-1.26, 8.07, 25.72], [4.36, 5.25, 43.63], [1.48, 5.25, 43.55], [1.49, 5.26, 40.63], [4.36, 5.26, 40.65], [4.36, 5.26, 37.64], [1.48, 5.26, 37.64], [1.48, 5.26, 34.65], [4.36, 5.26, 34.65], [4.36, 5.26, 31.65], [1.48, 5.26, 31.65], [1.29, 5.31, 28.69], [4.17, 5.21, 28.69], [3.85, 5.13, 25.75], [0.99, 5.36, 25.76], [1.48, 14.22, 43.63], [-1.4, 14.21, 43.55], [-1.38, 14.23, 40.63], [1.48, 14.22, 40.65], [1.48, 14.22, 37.64], [-1.39, 14.22, 37.64], [-1.39, 14.22, 34.65], [1.48, 14.22, 34.65], [1.48, 14.22, 31.65], [-1.39, 14.22, 31.65], [-1.32, 14.21, 28.69], [1.57, 14.23, 28.67], [1.7, 14.22, 25.66], [-1.17, 14.17, 25.85], [-1.39, 11.23, 43.63], [1.48, 11.22, 43.55], [1.49, 11.24, 40.63], [-1.39, 11.23, 40.65], [-1.39, 11.23, 37.64], [1.48, 11.23, 37.64], [1.48, 11.23, 34.65], [-1.39, 11.23, 34.65], [-1.39, 11.23, 31.65], [1.48, 11.23, 31.65], [1.66, 11.28, 28.69], [-1.22, 11.19, 28.65], [-0.91, 11.14, 25.72], [1.97, 11.29, 25.67]], "largest_force_eV_per_A": 0.063}, "run_times": ["structure search with the learned potential PET-MAD and D3 (106 atoms): 113 s on 16 vCPUs (AMD EPYC).", "r²SCAN+rVV10 potentials and edges of a bulk crystal in our DFT code, 2 runs (2 to 3 atoms): 5 to 7 s each on 16 vCPUs (AMD EPYC).", "HSE06 band edges of a bulk crystal in our DFT code, 2 runs (2 to 3 atoms): 5 to 6 s each on 16 vCPUs (AMD EPYC).", "r²SCAN+rVV10 relaxation of a slab in our DFT code, 3 runs (36 to 106 atoms): 45 to 247 s each on 16 vCPUs (Intel Xeon).", "r²SCAN+rVV10 single point of a slab in our DFT code, 3 runs (36 to 106 atoms): 32 to 126 s each on 16 vCPUs (AMD EPYC, Intel Xeon)."]}